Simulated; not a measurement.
{"film": "amorphous In–Al oxide (In:Al = 2:1)", "defect": "one H in an oxygen vacancy", "series": "Single H atoms in oxygen vacancies in amorphous In–Al oxide (In:Al = 2:1), from site to site", "method": "Plane-wave PAW DFT in our DFT code, at the one k-point (¼, ¼, ¼) and at the film's own fixed lattice. r²SCAN found the structures, with the middle of a smooth cutoff at 330 eV in the searches and then at 540 eV. HSE06, DD-PBE0 and HISS are single points at those structures, at 510 eV. DD-PBE0 has 1/ε∞ = 0.284 of exact exchange, by the film's calculated ε∞, and HISS is a double range-separated hybrid. An even number of electrons was relaxed without spin, and then tested for a lower magnetic state in r²SCAN, but in the hybrids only at saddles with a narrow gap. \"HSE06, relaxed\" is no single point, but has each structure converged again in HSE06. At each charge DFT relaxed starting structures about the site, and for a full shell that stayed there a learned potential proposed more. The lowest form at the site was taken, which needn't be the lowest in the cell. Where hops were searched, it then settled, step by step, into any lower minimum that it reaches with its electrons kept, either over less than 0.2 eV or, if that minimum is no hop away, by a way no higher than its lowest hop. Values are for the settled form unless they say otherwise. Only forms with the H on metal were searched, and a hydroxyl beside trapped electrons may lie lower, as one did by 1.1 eV in r²SCAN in a cell of amorphous SnO₂. Further electrons count as the defect's if a metal within 4.2 Å of the H has a good share of them, so their trap may be a new bond beside it. Some starts at −1 moved metals, an O or the H by 1 to 3 Å to make room for one, and how fast such a form arises is unknown. The learned potential followed up only the first round of those starts, and only where that gave a new or lower form. A hop moves an O or H by over 1.5 Å to another site, or changes what an H is bonded to. It keeps any trapped electrons at every minimum and saddle on its way, and in r²SCAN has a barrier back of at least 0.15 eV. Its barrier is r²SCAN's highest saddle over the start, with no zero-point energy or correction for images. Where it has several, those within 0.1 eV of that one were tested too, and some lower ones, as where its prefactor is large. Its rate adds the waiting time over any of them that lengthens the wait by a quarter or more in some method. An untested one may still be the slowest. A rate is along that one way, and counts no time in any minimum but the start. A hop's end may fall further. A single hop may be undone, so these aren't the activation energies of diffusion. Climbing-image nudged elastic bands (NEBs) ran towards the likeliest neighbouring minima. A saddle was sought at each hump, and any that converged was relaxed down both sides, until saddles, or NEBs with no hump, joined the two ends, or a few rounds had run. The lowest hops found are given, with each sort of end in turn. Rates are from harmonic transition-state theory with quantum modes and no thermal expansion, times Skodje and Truhlar's tunnelling factor for a parabolic barrier. A prefactor is one saddle's rate divided by exp(−barrier/kT), so it includes the zero-point energy, which the barrier leaves out. Every method's rate has r²SCAN's prefactor, in which any other mode within 15 cm⁻¹ of zero counts as 15. The modes are the whole cell's, at the lower cutoff. Structures and charges are r²SCAN's. A metal counts as bonded to O and to H within 2.65 and 2.45 Å for In and 2.35 and 2.2 Å for Al. A bond to O is broken or made if it passes that by 0.15 Å on both sides. Coordinates are in Å from the O, the vacant site, the H or the middle of two H.", "film's_making": "The film is modelled by 6 cubic and periodic cells of 150 atoms, with no surface and no hydrogen of their own. They're fully oxidised (In at +3, Al at +3), so no cation dopes them, and they have no carriers. A learned potential cooled each from a melt, at 30 K/ps from 1,900 to 700 K, at no pressure. Its cations began mixed at random, and cells so small can't show whether they would separate. r²SCAN relaxed the cells to zero pressure, though a cube keeps a shear stress, mostly of 1 to 2 GPa, and aged them: it put a vacancy (neutral, and +2) or a proton at each O, or a hydride beside each metal atom, relaxed, undid that and relaxed again, and kept forms that were over 0.04 eV lower with no O–O or metal–metal bond. A wider search can still find lower ones. A sputtered or ALD film isn't made so, and its structure may differ.", "known_errors": "A random sample of defects was repeated, across some tens of amorphous oxides of In or Sn with various other cations. At the same structures, 55 r²SCAN barriers differed in VASP by 0.04 eV (root mean square; 5% of their mean). Against the RPA at the same structures, 227 barriers differed by 14% of their mean in r²SCAN, 8% in HSE06, 7% in DD-PBE0 and 18% in HISS (root mean squares). On average r²SCAN's were 7% lower, and HISS's 7% higher. The following tests are of the same methods in amorphous In–Ga–Zn oxides, and not in this film. At 34 sites r²SCAN's search was repeated with twice the effort and another seed. Of their 50 lowest barriers, 37 stayed within 0.05 eV. The rest moved by a median of 24%, and three several-fold, mostly as the defect began in another form. At the full cutoff and with opposite finite differences, 12 hops' r²SCAN prefactors moved by 0.08 of a decade (root mean square; 20%), but the harmonic approximation itself wasn't tested. Converged again in cells eight times as large, in r²SCAN at the lower cutoff, 61 barriers moved by 0.10 eV (root mean square; 12% of their mean), and most where the defect rearranges the film widely. Nine more had saddles whose filled level lay over r²SCAN's conduction edge or within 0.3 eV of it, and at least four of those ionised. Even with their electrons kept at the defect, the nine fell by 25% on average (17% in HSE06 at those structures), and two by over 75%.", "lab_check": "Nothing that this method gives for defects in this film has been checked against measurements. Against six measured amorphous oxides with Sn or Mg, HSE06's gaps were on average 31% too narrow, and HISS's and DD-PBE0's 12 and 15% off (root mean squares). What follows is of the same method in oxides of In, Ga and Zn alone. We found no measured barrier or rate that is known to be this defect's, so these values are unchecked. Models of films' anneals and transistors' drift that were built on like calculations have missed their tests against measurements.", "cell": {"atoms": "In40 Al20 O90", "side_Å": 12.43, "film's_density_g/cm³": 5.73}, "site": "cell 3, site 60 (In4), an O that was chosen at random, apart from its cell's others", "charges": [{"charge": "+1", "start": {"vacant_O_site_in_the_perfect_film": {"its_metals_(and_how_many_O_each_has)": "In at 2.17 Å (5 O), In at 2.18 Å (6 O), In at 2.21 Å (5 O), In at 2.25 Å (6 O)", "Bader_charge_e": -1.28, "electron's_potential_energy_over_the_mean_at_O_eV": -0.42}, "hydrogen_is": "H on metal", "hydrogen": [{"nearest_O_Å": 2.601, "its_metals": "In at 1.79 Å (5 O), In at 2.01 Å (4 O)", "Bader_charge_e": -0.43}]}, "search": "36 relaxations at neighbouring places, 19 NEBs and 25 saddles", "ionising": "It can give electrons to the conduction band, as it becomes a hydroxyl. In r²SCAN the lowest such way found has its top 1.16 eV over the start. That is only an upper bound, and has no rate, since the band lies well over its true edge at this k-point.", "hops": [{"hop": "from H on metal to a hydroxyl", "saddles_on_the_way": 1, "H_moves_Å": [2.03], "film's_change": {"furthest_move": "In by 0.57 Å", "move_over_0.5_Å": "1 In", "bonds_broken": "1 In–O", "bonds_made": "1 In–O and 1 Al–O"}, "saddle": {"its_unstable_mode_moves_most": "H", "hydrogen": [{"nearest_O_Å": 1.469, "its_metals": "In at 1.83 Å (3 O)", "Bader_charge_e": -0.03}], "atoms_within_3.5_Å_of_the_moving_H_xyz": "H 0.00 0.00 0.00; O -0.63 0.90 -0.97; In 0.38 -0.68 1.66; In 1.52 0.98 -1.77; In -2.19 -0.20 -1.71; O -2.02 -1.96 0.74; O 1.16 1.28 2.36; O 3.04 0.44 -0.30; O 1.25 2.81 -0.49; O -1.37 0.03 2.87; In -0.86 3.17 -0.54; O 1.81 -0.91 -2.65; In -3.06 -0.40 1.61; O 0.53 -2.68 2.15; In 2.62 2.01 1.15", "imaginary_wavenumber_cm⁻¹": 873}, "end": {"hydrogen_is": "a hydroxyl", "hydrogen": [{"nearest_O_Å": 0.995, "next_O_Å": 2.93, "between_those_O_Å": 2.76, "nearest_O's_metals": "In at 2.09 Å (4 O), In at 2.42 Å (6 O), In at 2.50 Å (6 O)", "Bader_charge_e": 0.48}], "trapped_electrons": {"of_the_highest_filled_level": "In with 3 O has 25% (and gains 0.85 e)"}}, "end_over_the_start_eV": {"r²SCAN": 0.4, "HSE06": 0.36, "DD-PBE0": 0.43, "HISS": 0.64, "HSE06, relaxed": 0.36}, "barrier_eV": {"r²SCAN": 0.97, "HSE06": 1.01, "DD-PBE0": 1.07, "HISS": 1.25, "HSE06, relaxed": 1.03}, "barrier's_range_across_methods": {"eV": 0.28, "percent_of_their_mean": 26}, "repeats": [{"method": "Exact exchange with RPA correlation in our DFT code, on r²SCAN's orbitals, with a screening cutoff of 200 eV and at the same k-point and structures. The program warns of so coarse a mesh, but in one InGaZnO₄ cell a 2×2×2 one moved a level and two barriers by under 0.01 eV (about 1% of a barrier).", "barrier_eV": 1.1}], "zero-point_change_eV": -0.1, "rates": {"100 °C": {"prefactor_THz": 360.0, "log10_of_the_rate_per_second": {"r²SCAN": 1.5, "HSE06": 0.9, "DD-PBE0": 0.2, "HISS": -2.3, "HSE06, relaxed": 0.6}, "range_in_decades": 3.8, "H's_rate_over_D's": 2.4}, "250 °C": {"prefactor_THz": 160.0, "log10_of_the_rate_per_second": {"r²SCAN": 4.9, "HSE06": 4.5, "DD-PBE0": 3.9, "HISS": 2.2, "HSE06, relaxed": 4.3}, "range_in_decades": 2.7, "H's_rate_over_D's": 1.8}, "400 °C": {"prefactor_THz": 110.0, "log10_of_the_rate_per_second": {"r²SCAN": 6.8, "HSE06": 6.5, "DD-PBE0": 6.1, "HISS": 4.7, "HSE06, relaxed": 6.3}, "range_in_decades": 2.1, "H's_rate_over_D's": 1.6}}}, {"hop": "from H on metal to a hydroxyl", "saddles_on_the_way": 1, "H_moves_Å": [2.03], "film's_change": {"furthest_move": "In by 0.55 Å", "move_over_0.5_Å": "1 In", "bonds_broken": "2 In–O"}, "saddle": {"its_unstable_mode_moves_most": "H", "hydrogen": [{"nearest_O_Å": 1.478, "its_metals": "In at 1.79 Å (3 O)", "Bader_charge_e": -0.01}], "atoms_within_3.5_Å_of_the_moving_H_xyz": "H 0.00 0.00 0.00; O -0.33 -0.84 1.17; In -0.77 1.62 0.08; In 1.29 -0.48 -2.15; O 2.50 -0.25 -0.50; In -2.16 -1.72 0.77; Al 0.52 -2.24 1.73; O -0.24 -1.88 -2.23; O -2.94 -0.01 -0.22; O 2.13 2.39 -1.23; Al 3.18 1.36 -0.15; O 0.12 3.32 1.04", "imaginary_wavenumber_cm⁻¹": 1176}, "end": {"hydrogen_is": "a hydroxyl", "hydrogen": [{"nearest_O_Å": 0.98, "next_O_Å": 2.53, "between_those_O_Å": 3.3, "nearest_O's_metals": "Al at 1.77 Å (4 O), In at 2.18 Å (5 O)", "Bader_charge_e": 0.54}], "trapped_electrons": {"of_the_highest_filled_level": "In with 3 O has 29% (and gains 0.90 e), In with 4 O has 5% (and gains 0.12 e)", "closest_of_those_metals": "In–In at 3.55 Å, against 3.77 in the perfect film"}}, "end_over_the_start_eV": {"r²SCAN": 0.44, "HSE06": 0.28, "DD-PBE0": 0.3, "HISS": 0.37, "HSE06, relaxed": 0.29}, "barrier_eV": {"r²SCAN": 1.22, "HSE06": 1.14, "DD-PBE0": 1.16, "HISS": 1.21, "HSE06, relaxed": 1.15}, "barrier's_range_across_methods": {"eV": 0.08, "percent_of_their_mean": 7}, "zero-point_change_eV": -0.02, "rates": {"100 °C": {"prefactor_THz": 60.0, "log10_of_the_rate_per_second": {"r²SCAN": -2.7, "HSE06": -1.6, "DD-PBE0": -1.8, "HISS": -2.5, "HSE06, relaxed": -1.8}, "range_in_decades": 1.1, "H's_rate_over_D's": 3.2}, "250 °C": {"prefactor_THz": 31.0, "log10_of_the_rate_per_second": {"r²SCAN": 1.7, "HSE06": 2.5, "DD-PBE0": 2.4, "HISS": 1.9, "HSE06, relaxed": 2.4}, "range_in_decades": 0.8, "H's_rate_over_D's": 2.0}, "400 °C": {"prefactor_THz": 25.0, "log10_of_the_rate_per_second": {"r²SCAN": 4.2, "HSE06": 4.8, "DD-PBE0": 4.7, "HISS": 4.4, "HSE06, relaxed": 4.8}, "range_in_decades": 0.6, "H's_rate_over_D's": 1.7}}}, {"hop": "H moves among the metals", "saddles_on_the_way": 1, "H_moves_Å": [3.94], "film's_change": {"furthest_move": "O by 1.04 Å", "move_over_0.5_Å": "2 O and 1 In", "bonds_broken": "3 In–O", "bonds_made": "3 In–O and 1 Al–O"}, "saddle": {"its_unstable_mode_moves_most": "H", "hydrogen": [{"nearest_O_Å": 2.312, "its_metals": "In at 1.82 Å (4 O), In at 2.45 Å (5 O)", "Bader_charge_e": -0.41}], "atoms_within_3.5_Å_of_the_moving_H_xyz": "H 0.00 0.00 0.00; In 0.95 0.48 -1.47; O -0.67 0.58 2.14; O -0.62 -1.01 -2.02; In -0.64 -2.32 -0.44; O 2.36 0.95 0.10; Al 0.32 -0.85 2.46; O -0.83 -2.09 1.73; In -1.13 2.36 1.19; O 1.88 -1.33 1.81; In -2.44 -0.59 1.76; O -2.97 -1.29 -0.18; Al 3.11 -0.32 1.04; O -3.08 1.16 0.71; O -1.29 3.08 -0.83", "imaginary_wavenumber_cm⁻¹": 328}, "end": {"hydrogen_is": "H on metal", "hydrogen": [{"nearest_O_Å": 2.509, "its_metals": "In at 1.90 Å (5 O), In at 2.00 Å (5 O), In at 2.43 Å (4 O)", "Bader_charge_e": -0.47}]}, "end_over_the_start_eV": {"r²SCAN": 0.58, "HSE06": 0.52, "DD-PBE0": 0.53, "HISS": 0.56, "HSE06, relaxed": 0.54}, "barrier_eV": {"r²SCAN": 1.33, "HSE06": 1.26, "DD-PBE0": 1.28, "HISS": 1.38, "HSE06, relaxed": 1.25}, "barrier's_range_across_methods": {"eV": 0.13, "percent_of_their_mean": 10}, "zero-point_change_eV": -0.05, "rates": {"100 °C": {"prefactor_THz": 10.0, "log10_of_the_rate_per_second": {"r²SCAN": -4.9, "HSE06": -4.0, "DD-PBE0": -4.3, "HISS": -5.6, "HSE06, relaxed": -3.8}, "range_in_decades": 1.8, "H's_rate_over_D's": 1.5}, "250 °C": {"prefactor_THz": 7.1, "log10_of_the_rate_per_second": {"r²SCAN": 0.1, "HSE06": 0.7, "DD-PBE0": 0.5, "HISS": -0.4, "HSE06, relaxed": 0.8}, "range_in_decades": 1.3, "H's_rate_over_D's": 1.4}, "400 °C": {"prefactor_THz": 6.1, "log10_of_the_rate_per_second": {"r²SCAN": 2.9, "HSE06": 3.3, "DD-PBE0": 3.2, "HISS": 2.4, "HSE06, relaxed": 3.5}, "range_in_decades": 1.0, "H's_rate_over_D's": 1.4}}}]}], "note_on_the_runs": "A run of rough relaxations has up to four, with the time of all and the steps of the longest.", "run_times": ["rough r²SCAN relaxations of a search, in our DFT code, 9 runs (150 atoms): 342 to 1,348 s each on 4 vCPUs (AMD EPYC, Intel Xeon).", "rough r²SCAN bands, with their saddles and descents, in our DFT code, 19 runs (150 atoms): 211 to 4,533 s each on 4 vCPUs (AMD EPYC, Intel Xeon).", "r²SCAN saddle search and single point, in our DFT code, 4 runs (150 atoms): 149 to 237 s each on 8 vCPUs (AMD EPYC).", "single points in HSE06, DD-PBE0, HISS, with the search for lower states, in our DFT code, 6 runs (150 atoms): 491 to 1,579 s each on 16 vCPUs (AMD EPYC, Intel Xeon).", "HSE06 saddle search and single point, in our DFT code, 3 runs (150 atoms): 460 to 1,386 s each on 16 vCPUs (AMD EPYC).", "r²SCAN relaxation and single point, in our DFT code, 3 runs (150 atoms): 156 to 199 s each on 8 vCPUs (AMD EPYC).", "HSE06 relaxation and single point, in our DFT code, 3 runs (150 atoms): 307 to 380 s each on 16 vCPUs (AMD EPYC).", "the whole cell's rough r²SCAN force constants, by finite differences, in our DFT code, 4 runs (150 atoms): 130 to 164 s each on one H100.", "single point with r²SCAN, then the RPA, in our DFT code, 2 runs (150 atoms): 76 to 77 s each on one H100."]}